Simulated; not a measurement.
{"formula": "Rb2Pt3ZrS6", "space_group": "Fmmm", "property": "Bader charges", "method": {"name": "r²SCAN, with Bader's analysis of the density", "program": "our DFT code", "known_error": "In our tests on over 100 crystals, our DFT code's and VASP's mean charges of an element differed by 0.01 e in the median, and by about 0.3 e at most, in perchlorates, where our DFT code's match a calculation with all the electrons."}, "notes": ["A Bader charge is not an oxidation state: in a salt it's usually smaller, and in an alloy it also counts how the atoms share the space.", "Our own script averages the atoms' charges, and gives any maximum of the density on a bond between two like atoms of a non-metal or metalloid to those atoms.", "The values leave out spin–orbit coupling.", "The remaining notes are on the crystal's structure and ground state.", "The gap in r²SCAN is typically 20 to 30% too narrow, by our tests."], "values": {"mean_charges_e": {"Rb": 0.86, "Pt": 0.16, "Zr": 2.13, "S": -0.72}, "mean_basin_volumes_Å3": {"Rb": 28.6, "Pt": 21.4, "Zr": 12.3, "S": 27.1}}, "structure": {"cell": {"a": 9.703, "b": 14.538, "c": 16.835}, "sites": [["Rb", "8f", 0.25, 0.25, 0.25], ["Rb", "8h", 0, 0.1729, 0], ["Pt", "8g", 0.3327, 0, 0], ["Pt", "16n", 0.1666, 0, 0.1638], ["Zr", "8i", 0, 0, 0.3333], ["S", "16m", 0, 0.1057, 0.2077], ["S", "32p", 0.1832, 0.1068, 0.3963]], "relaxed_in": "r²SCAN", "starting_structure": "a guess, made by putting other elements into another crystal's structure, and relaxing or resizing it with learned potentials"}, "ground_state": {"method": "r²SCAN", "program": "our DFT code", "energy_above_hull_meV_per_atom": 0, "magnetic_order": "none"}, "run_times": {"this_property": ["Our DFT code, r²SCAN single point with Bader charges (24 atoms, 72 k-points): 8 s on 16 vCPUs (AMD EPYC)."]}}